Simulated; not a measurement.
{"formula": "AgCmSe2", "space_group": "P-42_1m", "property": "orbital make-up of the electronic states", "method": {"name": "r²SCAN+rVV10, with Löwdin's projections of the states", "program": "our DFT code", "known_error": "In our tests on 61 crystals, our DFT code and VASP agreed within 0.05 eV on a centre and 1 point on a share nine times in ten, but another choice of orbitals often changes a share by 10 to 60% of itself, and typically moves a centre by 0.1 eV, or by 0.3 for an early metal's d and 0.7 for a metal's p."}, "notes": ["Our DFT code projects the states on free atoms' orbitals, made orthogonal by Löwdin's method, and our own script averages over energy, so counts and shares are approximate.", "A shell's centre is the mean energy of the middle 80% of its filled states, over all its element's atoms, and its marks are the means around their 10% and 90% points. Its count includes its share of the bonds, so a formally empty shell has one too.", "Energies are from the valence-band top, and states are counted down to −12 eV, or −17 for Cm 6d and Se 4p. A shell may have gaps between its marks, so its centre is a mean and needn't be a level. Weight in a distant band can pull a mark far out, and the centre too.", "In reality the 5f states of Cm are much changed by spin–orbit coupling and by correlation, which are left out, so their figures are only a rough guide.", "The shares of the highest filled and the lowest empty state are means over any states that are degenerate with them. Those within 0.3 eV can differ, since a flatter band nearby can outweigh that state.", "The d shell of Cm is wide enough to take in part of the neighbours' states, so its weight in the filled states can be too high.", "These states are calculated without spin–orbit coupling, which would split Se 4p.", "The remaining notes are on the crystal's structure and ground state.", "Nearly all the compounds of Cm from which the hull is built are copies of like elements' compounds, so a missing competing phase is likelier than usual.", "The gap in r²SCAN+rVV10 is typically 20 to 30% too narrow, by our tests.", "r²SCAN+rVV10 can choose the wrong magnetic order, or give one to a crystal that really has none."], "caution": "Some of these results are doubtful; see the notes after them.", "structure": {"cell": {"a": 6.823, "c": 4.339}, "sites": [["Ag", "2a", 0, 0, 0], ["Cm", "2c", 0, 0.5, 0.2161], ["Se", "4e", 0.2026, 0.7026, 0.7252]], "relaxed_in": "r²SCAN+rVV10", "starting_structure": "a guess, made by putting other elements into another crystal's structure, with its cell estimated from like compounds, by learned potentials and a fit to DFT's volumes"}, "values": {"filled_shells": {"Ag 4d": {"electrons_per_atom": 9.8, "centre_eV": -3.64, "lower_mark_eV": -4.5, "upper_mark_eV": -2.0}, "Cm 6d": {"electrons_per_atom": 1.9, "centre_eV": null, "lower_mark_eV": null, "upper_mark_eV": -1.3}, "Cm 5f": {"electrons_per_atom": 7.2, "centre_eV": -3.02, "lower_mark_eV": -3.4, "upper_mark_eV": -2.3}, "Se 4p": {"electrons_per_atom": 4.6, "centre_eV": -2.57, "lower_mark_eV": -4.5, "upper_mark_eV": -0.7}}, "shares_within_0.3_eV_of_the_valence_band_top_percent": {"Se 4p": 75, "Ag 4d": 16, "Cm 5f": 4, "Cm 6d": 1, "the rest": 3}, "shares_within_0.3_eV_of_the_conduction_band_bottom_percent": {"Cm 6d": 27, "Cm 5f": 11, "Se 4p": 9, "Ag 4d": 1, "the rest": 52}, "shares_of_the_highest_filled_state_percent": {"Se 4p": 80, "Ag 4d": 18, "the rest": 2}, "shares_of_the_lowest_empty_state_percent": {"Cm 6d": 22, "Se 4p": 8, "Cm 5f": 6, "Ag 4d": 1, "the rest": 63}}, "ground_state": {"method": "r²SCAN+rVV10", "program": "our DFT code", "energy_above_hull_meV_per_atom": 7, "magnetic_order": "antiferromagnetic"}, "notes_on_the_results": {"notes": ["Part of Cm 6d lies far down, among the s bands, which pull its lower mark down to −12.6 eV, and can pull its centre too, which comes out at −3.97 eV, so neither is given as a value.", "The rest of the states lies in shells that aren't named, such as most elements' outer s, or in no orbital, as between the atoms. At the conduction-band bottom it is so large that the named shells are a poor description. Most metals' empty p shells aren't projected on, so their neighbours' counts and shares take in part of that weight."]}, "run_times": {"this_property": ["Our DFT code, r²SCAN+rVV10 single point with density of states (16 atoms, 4×4×4 k-mesh, 9×9×9 k-mesh for the density of states, spin-polarised): 2.2 min on 16 vCPUs (Intel Xeon)."]}}